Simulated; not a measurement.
{"series": "The (101) films of Ru2Al3 (Os2Al3 type) with both faces ending in Al that, as cut, lies 0.58 Å above the next layer, of Al", "what_changes": "the thickness", "about": "These values are gathered from the members' own records, and the series may have further members that aren't given here. A pair of members is compared in the methods that have both. The methods disagree on it if two put it in opposite orders, each by more than any stated margin, and it's otherwise too close to tell if one is within that margin. Signs are counted likewise. A percentage is null where the mean size is within the margin. Agreement between methods doesn't show that they're right.", "quantities": [{"quantity": "the ballistic conductance per area along [010], in 1/(fΩ m²)", "methods_and_checks": ["Plane-wave DFT in VASP, for perfect, free-standing cuts through the crystal, relaxed in r²SCAN in their shortest repeat, and scaled to each other method's lattice. PBEsol+SOC has spin–orbit coupling. Sizes are nominal. The ballistic conductance counts the open channels at 300 K, and isn't a resistivity. It hasn't been checked against measurements."], "members": [{"member": "0.36 nm, of Al4Ru2", "note": "An atom moved by 0.6 Å from the ideal cut, so this has partly rebuilt itself, and may no longer have the named faces or the crystal's packing.", "r²SCAN": 0.625, "PBEsol": 0.644, "RPBE": 0.61, "PBEsol+SOC": 0.641}, {"member": "0.66 nm, of Al7Ru4", "r²SCAN": 0.541, "PBEsol": 0.54, "RPBE": 0.522, "PBEsol+SOC": 0.538}, {"member": "1.26 nm, of Al13Ru8", "r²SCAN": 0.514, "PBEsol": 0.525, "RPBE": 0.505, "PBEsol+SOC": 0.525}, {"member": "1.86 nm, of Al19Ru12", "r²SCAN": 0.52, "PBEsol": 0.525, "RPBE": 0.505, "PBEsol+SOC": 0.52}], "agreement": {"margin": 0.01, "all methods": {"on_each_member's_sign": {"agree": 4, "disagree": 0}, "on_each_pair's_order": {"agree": 5, "disagree": 0, "too_close_to_tell": 1}}, "PBEsol against r²SCAN": {"on_each_member's_sign": {"agree": 4, "disagree": 0}, "on_each_pair's_order": {"agree": 5, "disagree": 0, "too_close_to_tell": 1}, "mean_difference": 0.0085, "mean_absolute_difference_as_percent_of_the_mean_size": 1.6, "mean_absolute_difference_in_changes_between_members_as_percent_of_their_mean_size": 18.6}, "RPBE against r²SCAN": {"on_each_member's_sign": {"agree": 4, "disagree": 0}, "on_each_pair's_order": {"agree": 5, "disagree": 0, "too_close_to_tell": 1}, "mean_difference": -0.0145, "mean_absolute_difference_as_percent_of_the_mean_size": 2.6, "mean_absolute_difference_in_changes_between_members_as_percent_of_their_mean_size": 8.5}, "PBEsol+SOC against r²SCAN": {"on_each_member's_sign": {"agree": 4, "disagree": 0}, "on_each_pair's_order": {"agree": 5, "disagree": 0, "too_close_to_tell": 1}, "mean_difference": 0.006, "mean_absolute_difference_as_percent_of_the_mean_size": 1.4, "mean_absolute_difference_in_changes_between_members_as_percent_of_their_mean_size": 19.2}}}, {"quantity": "the ballistic conductance per area along [1-1-1], in 1/(fΩ m²)", "methods_and_checks": ["Plane-wave DFT in VASP, for perfect, free-standing cuts through the crystal, relaxed in r²SCAN in their shortest repeat, and scaled to each other method's lattice. PBEsol+SOC has spin–orbit coupling. Sizes are nominal. The ballistic conductance counts the open channels at 300 K, and isn't a resistivity. It hasn't been checked against measurements."], "members": [{"member": "0.36 nm, of Al4Ru2", "note": "An atom moved by 0.6 Å from the ideal cut, so this has partly rebuilt itself, and may no longer have the named faces or the crystal's packing.", "r²SCAN": 0.327, "PBEsol": 0.358, "RPBE": 0.334, "PBEsol+SOC": 0.354}, {"member": "0.66 nm, of Al7Ru4", "r²SCAN": 0.384, "PBEsol": 0.393, "RPBE": 0.372, "PBEsol+SOC": 0.381}, {"member": "1.26 nm, of Al13Ru8", "r²SCAN": 0.316, "PBEsol": 0.324, "RPBE": 0.316, "PBEsol+SOC": 0.306}, {"member": "1.86 nm, of Al19Ru12", "r²SCAN": 0.265, "PBEsol": 0.271, "RPBE": 0.261, "PBEsol+SOC": 0.254}], "agreement": {"margin": 0.01, "all methods": {"on_each_member's_sign": {"agree": 4, "disagree": 0}, "on_each_pair's_order": {"agree": 6, "disagree": 0}}, "PBEsol against r²SCAN": {"on_each_member's_sign": {"agree": 4, "disagree": 0}, "on_each_pair's_order": {"agree": 6, "disagree": 0}, "mean_difference": 0.0135, "mean_absolute_difference_as_percent_of_the_mean_size": 4.2, "mean_absolute_difference_in_changes_between_members_as_percent_of_their_mean_size": 20.7}, "RPBE against r²SCAN": {"on_each_member's_sign": {"agree": 4, "disagree": 0}, "on_each_pair's_order": {"agree": 6, "disagree": 0}, "mean_difference": -0.00225, "mean_absolute_difference_as_percent_of_the_mean_size": 1.8, "mean_absolute_difference_in_changes_between_members_as_percent_of_their_mean_size": 16.6}, "PBEsol+SOC against r²SCAN": {"on_each_member's_sign": {"agree": 4, "disagree": 0}, "on_each_pair's_order": {"agree": 6, "disagree": 0}, "mean_difference": 0.00075, "mean_absolute_difference_as_percent_of_the_mean_size": 3.9, "mean_absolute_difference_in_changes_between_members_as_percent_of_their_mean_size": 32.9}}}, {"quantity": "the excess energy over the bulk and any surplus element, for the nominal surface, as a mean of both faces, in J/m²", "methods_and_checks": ["Plane-wave DFT in VASP, for perfect, free-standing cuts through the crystal, relaxed in r²SCAN in their shortest repeat, and scaled to each other method's lattice. PBEsol+SOC has spin–orbit coupling. Sizes are nominal. The ballistic conductance counts the open channels at 300 K, and isn't a resistivity. It hasn't been checked against measurements."], "members": [{"member": "0.36 nm, of Al4Ru2", "note": "An atom moved by 0.6 Å from the ideal cut, so this has partly rebuilt itself, and may no longer have the named faces or the crystal's packing.", "r²SCAN": 1.75, "PBEsol": 1.79, "RPBE": 1.48}, {"member": "0.66 nm, of Al7Ru4", "r²SCAN": 1.8, "PBEsol": 1.84, "RPBE": 1.52}, {"member": "1.26 nm, of Al13Ru8", "r²SCAN": 1.82, "PBEsol": 1.87, "RPBE": 1.54}, {"member": "1.86 nm, of Al19Ru12", "r²SCAN": 1.82, "PBEsol": 1.87, "RPBE": 1.54}], "agreement": {"margin": 0.03, "all methods": {"on_each_member's_sign": {"agree": 4, "disagree": 0}, "on_each_pair's_order": {"agree": 3, "disagree": 0, "too_close_to_tell": 3}}, "PBEsol against r²SCAN": {"on_each_member's_sign": {"agree": 4, "disagree": 0}, "on_each_pair's_order": {"agree": 3, "disagree": 0, "too_close_to_tell": 3}, "mean_difference": 0.045, "mean_absolute_difference_as_percent_of_the_mean_size": 2.5, "mean_absolute_difference_in_changes_between_members_as_percent_of_their_mean_size": 17.4}, "RPBE against r²SCAN": {"on_each_member's_sign": {"agree": 4, "disagree": 0}, "on_each_pair's_order": {"agree": 3, "disagree": 0, "too_close_to_tell": 3}, "mean_difference": -0.278, "mean_absolute_difference_as_percent_of_the_mean_size": 15.4, "mean_absolute_difference_in_changes_between_members_as_percent_of_their_mean_size": 13.0}}}]}